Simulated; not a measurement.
{"formula": "Sr4V2O9", "space_group": "P-3c1", "property": "effective masses", "method": {"name": "r²SCAN without spin–orbit coupling or phonons, as the bare bands' conductivity masses, averaged over each edge's carriers at 300 K", "program": "The DFT code and BoltzTraP2 26.3.1"}, "notes": ["A carrier's mass is the harmonic mean over directions.", "The distance to the next band is the least at one k-point, among the states within 0.1 eV of the edge.", "A density-of-states mass gives the effective density of states at 300 K, and can lie under the conductivity mass where a band isn't parabolic.", "Values are capped at 50 mₑ. A heavier mass is only rough, and the interpolation's noise can make it far too light.", "The remaining notes are on the crystal's structure and ground state.", "In our tests on thirteen oxides of pentavalent V, the gap in r²SCAN was from 13% narrower than the measured one to 30% wider, and more often wider."], "caution": "Some of these results are doubtful; see the notes after them.", "structure": {"cell": {"a": 5.773, "c": 14.731}, "sites": [["Sr", "4d", "1/3", "2/3", 0.035], ["Sr", "4d", "1/3", "2/3", 0.2995], ["V", "4c", 0, 0, 0.1499], ["O", "6f", 0.243, 0, 0.25], ["O", "12g", 0.0472, 0.2957, 0.9062]], "relaxed_in": "r²SCAN", "starting_structure": "a guess, made by putting other elements into a known structure and scaling its cell"}, "values": {"electron_mass_mₑ": 14, "electron_masses_by_direction_mₑ": {"in the ab plane": 24, "along c": 8.0}, "electron_density_of_states_mass_mₑ": 19, "effective_density_of_conduction_states_at_300_K_per_cm3": 2.1e+21, "conduction_bottom_at": "M", "distance_to_the_next_conduction_band_eV": 0.0, "hole_mass_mₑ": 26, "hole_masses_by_direction_mₑ": {"in the ab plane": 18, "along c": "over 50"}, "hole_density_of_states_mass_mₑ": 19, "effective_density_of_valence_states_at_300_K_per_cm3": 2.1e+21, "valence_top_at": "Γ", "distance_to_the_next_valence_band_eV": 0.0}, "ground_state": {"method": "r²SCAN", "program": "dft", "energy_above_hull_meV_per_atom": 233, "magnetic_order": "none"}, "notes_on_the_results": {"notes": ["Holes, whose edge lies at Γ: 17.7 mₑ in the ab plane and 250 along c, with a harmonic mean of 25.7. Their density-of-states mass, with all bands and valleys, is 19.1 mₑ. At the edge's own wavevector, the next band lies 0.01 eV lower. Among the states within 0.1 eV of the edge, that vertical distance falls to zero."], "on_the_method": {"known_error": "We have no test on bands as narrow as its electrons' and holes', whose masses depend strongly on the functional, and whose real carriers often hop as small polarons."}}, "run_times": {"this_property": ["r²SCAN single point with band energies, 5 runs (30 atoms, 36 k-points): from 8 s (bands at 19 k-points) to 53 s (bands at 320 k-points) on 16 vCPUs (AMD EPYC), summing to 2.6 min.", "r²SCAN single point with band energies (30 atoms, 36 k-points, bands at 1 k-point): 11 s on 4 vCPUs (AMD EPYC).", "BoltzTraP2, band interpolation and Boltzmann transport (30 atoms, 16 bands, 157 irreducible k-points): 7 s on 4 vCPUs (AMD EPYC).", "Together these used 43 vCPU-minutes."]}}